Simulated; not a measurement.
{"formula": "Mn2Rh5SiB2", "space_group": "P4/mbm", "property": "altermagnetism and spin splitting", "method": {"name": "r²SCAN", "program": "dft", "known_error": "Its classing of a given order agreed with a second analysis for all 137 antiferromagnets in our tests, so it is as sure as the calculated order and structure."}, "notes": ["The remaining notes are on the crystal's structure and ground state.", "r²SCAN can give a metal moments that are too large, or that the real one lacks, and can choose the wrong order."], "structure": {"cell": {"a": 9.231, "c": 2.864}, "sites": [["Mn", "4g", 0.1756, 0.6756, 0], ["Rh", "2c", 0, 0.5, 0.5], ["Rh", "8j", 0.0711, 0.2088, 0.5], ["Si", "2a", 0, 0, 0], ["B", "4g", 0.3738, 0.8738, 0]], "relaxed_in": "r²SCAN", "starting_structure": "a guess, made by putting other elements into another crystal's structure, and relaxing or resizing it with learned potentials"}, "values": {"is_altermagnet": false, "largest_spin_moment_within_a_sphere_μB": 4.08, "best_other_order_less_best_altermagnet_meV_per_magnetic_atom": -75}, "ground_state": {"method": "r²SCAN", "program": "dft", "energy_above_hull_meV_per_atom": 0, "magnetic_order": "antiferromagnetic"}, "notes_on_the_results": {"notes": ["In the calculated order, spins are opposed in all of the Mn–Mn pairs at 2.86 Å. The real crystal's pattern can be another.", "It isn't an altermagnet, since a translation takes one spin's atoms to the other's, which makes the two spins' bands the same at every k-point. Of the orders that were searched, the best altermagnet lies 75 meV per Mn higher. That compares the best order of each sort on the structure and k-points of the search's rougher runs, and so leaves out what each gains by relaxing."]}}